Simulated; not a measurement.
{"material": "R-3m RbLuS₂(10-14) on Cmc2₁ Si₂N₂O(110)", "family": "junctions of semiconductors and insulators", "design": {"substrate": "Si2N2O", "film": "RbLuS2", "fit": 1}, "method": "One abrupt interface between two stoichiometric slabs in vacuum, at 0 K, with the film strained to the substrate. Indices are on the axes of each space group's standard setting. Each crystal was relaxed beforehand in r²SCAN+rVV10 in VASP. The learned potential PET-MAD ranked its faces and endings, and with D3 chose the arrangement, and but for magnetic metals and some other magnets set the film's thinning and inner displacements and each slab's far face, which DFT holds as they are. r²SCAN+rVV10 in our DFT code (PAW, 480 eV, dipole correction) relaxed up to 6 Å on each side of the interface, and the same atoms of each slab alone, for up to three pairs of endings. The values are those of the pair with the highest work of separation less the cost of its two cuts, which is the potential's less what the bare slabs gain in DFT. Band edges are those of the unstrained bulk crystals in HSE06, plus any spin–orbit shift from r²SCAN in VASP, lined up by the atoms' potentials in each slab's middle, and followed to the interface along any field there.", "check_against_measurements": {"summary": "The valence offsets were compared with published measurements on 103 pairs, whatever face was measured, and the conduction offsets on 40, many of them derived from measured gaps. They were 0.91 and 0.93 eV off (root mean square). Half of the valence offsets were within 0.38 eV, but 19 missed by over 1 eV, and the worst by 3.9 eV. Sorted afterwards, those with a face that is said to be made neutral by a partly filled plane, or with a warning of a field, did no better than predicting no change, and those with a gap of over 6 eV were about 1.2 eV off. The work and the dipole are unchecked. About a fifth of the library was added after this comparison: most of its magnets, ordered alloys and semimetals, every crystal of over 24 atoms, and those with Pr, Nd or a noble gas.", "properties": {"valence offset": {"bar": "missed, with a mean error in a change of 0.92 eV, against a bar of 0.35 and 1.76 for predicting no change", "least_change_taken_as_resolved": "0.95 eV"}, "conduction offset": {"bar": "missed, with a mean error in a change of 0.70 eV, against a bar of 0.35 and 1.42 for predicting no change", "least_change_taken_as_resolved": "0.95 eV"}}}, "known_limit": "Where our DFT code holds a lanthanide's 4f shell in the core, it uses pslibrary's PAW files with an added f projector. That projector was set by agreement with VASP, so a repeat in VASP isn't wholly independent.", "warnings": ["The 4f electrons of Lu are held in the core, as for a trivalent atom, by pslibrary's PAW files with an added f projector that was set by agreement with VASP.", "Nothing tests how far the two crystals would react in time, or whether this interface could be grown. Other faces, endings or oxygen contents can give very different values."], "substrate": {"formula": "Si2N2O", "space_group": "Cmc2_1", "lattice_lengths_A": [8.874, 5.489, 4.849], "face": "(110)", "cells_in_the_ending": 1, "outer_planes_before_relaxing": "SiN, O at 0.6 Å, N at 1.2 Å, Si₂ at 1.6 Å", "on_the_relaxed_bare_face": "each element's outermost atom lies at a depth of 0.0 Å for N, 0.4 Å for Si and 0.5 Å for O", "hse06_gap_eV": 6.65, "r2scan_rvv10_gap_without_spin_orbit_coupling_eV": 5.54, "spin_orbit_coupling_included": false, "bare_ionisation_energy_eV": 7.83, "bare_electron_affinity_eV": 1.18}, "film": {"formula": "RbLuS2", "space_group": "R-3m", "lattice_lengths_A": [3.949, 3.949, 22.801], "face": "(10-14)", "cells_in_the_ending": 1, "outer_planes_before_relaxing": "RbLuS, S at 0.5 Å, RbLuS at 3.1 Å", "on_the_relaxed_bare_face": "each element's outermost atom lies at a depth of 0.0 Å for Rb, 0.1 Å for S and 0.6 Å for Lu", "note": "The lattice lengths are the unstrained crystal's, and the bare levels the strained film's.", "hse06_gap_eV": 3.23, "r2scan_rvv10_gap_without_spin_orbit_coupling_eV": 2.69, "spin_orbit_coupling_included": true, "bare_ionisation_energy_eV": 4.97, "bare_electron_affinity_eV": 1.74}, "fit": "3 cells of RbLuS₂(10-14) on 4 of Si₂N₂O(110), with [3-2-1-1] along [001], in 101.2 Å² and 244 atoms; the film is strained by −0.1% and −3.6% in the plane and +0.9% along its normal", "values": {"valence_offset_eV": 1.07, "conduction_offset_eV": -2.35, "work_of_separation_J_per_m2": 1.14, "shortest_distance_across_A": 2.17, "interface_dipole_eV": -1.79, "alignment": "straddling (type I), with the lower conduction edge in RbLuS₂ and the higher valence edge in RbLuS₂"}, "standard_errors": {}, "definitions": {"valence_offset_eV": "The film's valence edge less the substrate's.", "conduction_offset_eV": "The film's conduction edge less the substrate's.", "work_of_separation_J_per_m2": "The energy to part the interface into two relaxed slabs, with the film still strained.", "shortest_distance_across_A": "The shortest distance between an atom of the substrate and one of the film.", "interface_dipole_eV": "How far joining raises the film's levels against the substrate's, from where a common vacuum level puts them."}, "search": ["the learned potential PET-MAD, with D3's dispersion, relaxed 32 placings, and has a work of separation of 1.12 J/m² for this one", "Si₂N₂O ends, before relaxing and in one cell of its face, in SiN, O at 0.6 Å, N at 1.2 Å, Si₂ at 1.6 Å", "RbLuS₂ ends, before relaxing and in one cell of its face, in RbLuS, S at 0.5 Å, RbLuS at 3.1 Å"], "other_endings": [], "bonding": "shortest distance across 2.17 Å (S–Si, the film's atom first); contacts within 1.17 times their covalent radii and 0.7 Å of both atoms' shortest: S–Si 3.0 per nm² at 2.17–2.25 Å, Lu–N 2.0 per nm² at 2.25–2.27 Å, Lu–O 1.0 per nm² at 2.81 Å, Rb–N 4.9 per nm² at 2.85–3.10 Å, Rb–O 1.0 per nm² at 3.00 Å, Rb–Si 2.0 per nm² at 3.15–3.52 Å", "structure": {"cell_A": [[-9.698, 0.0, 0.0], [-4.849, -10.435, 0.0], [0.0, 0.0, 51.2]], "symbols": "N Si O N Si Si N O Si N N Si O N Si Si N O Si N N Si O N Si Si N O Si N N Si O N Si Si N O Si N N Si O N Si Si N O Si N N Si O N Si Si N O Si N N Si O N Si Si N O Si N N Si O N Si Si N O Si N N Si O N Si Si N O Si N N Si O N Si Si N O Si N N Si O N Si Si N O Si N N Si O N Si Si N O Si N N Si O N Si Si N O Si N N Si O N Si Si N O Si N N Si O N Si Si N O Si N N Si O N Si Si N O Si N S Rb Lu S S Rb Lu S S Rb Lu S S Rb Lu S S Rb Lu S S Rb Lu S S Rb Lu S S Rb Lu S S Rb Lu S S Rb Lu S S Rb Lu S S Rb Lu S S Rb Lu S S Rb Lu S S Rb Lu S S Rb Lu S S Rb Lu S S Rb Lu S S Rb Lu S S Rb Lu S S Rb Lu S", "substrate_atoms": 160, "positions_from_the_learned_potential_A": [[-8.97, -2.96, 6.87], [-7.47, -2.6, 7.29], [-6.88, -1.11, 7.4], [-6.52, -3.76, 8.03], [-4.82, -3.53, 8.27], [-12.12, -10.43, 8.55], [-8.95, -5.03, 8.84], [-9.48, -2.45, 9.5], [-4.85, -0.9, 9.96], [-6.53, -0.51, 10.01], [-8.95, -0.71, 11.49], [-7.28, -0.34, 11.56], [-7.02, -4.04, 12.09], [-6.52, -1.44, 12.65], [-4.85, -1.21, 12.96], [-7.27, -2.89, 13.2], [-8.95, -2.66, 13.52], [-9.44, -0.06, 14.08], [-4.85, -3.76, 14.61], [-6.52, -3.38, 14.68], [-8.95, -3.61, 16.16], [-7.27, -3.23, 16.22], [-7.02, -1.71, 16.76], [-6.52, -4.33, 17.32], [-4.85, -4.1, 17.63], [-7.27, -0.56, 17.87], [-8.95, -0.33, 18.19], [-9.44, -2.95, 18.75], [-4.84, -1.43, 19.28], [-6.51, -1.06, 19.32], [-8.92, -1.3, 20.74], [-7.28, -0.83, 20.83], [-6.93, -4.56, 21.25], [-6.5, -1.9, 21.98], [-4.82, -1.65, 22.31], [-7.21, -3.43, 22.41], [-8.89, -3.3, 22.64], [-9.27, -0.74, 23.28], [-4.98, -4.38, 23.28], [-6.43, -3.97, 23.8], [-4.12, -2.96, 6.87], [-2.62, -2.6, 7.29], [-2.03, -1.11, 7.4], [-11.37, -3.76, 8.03], [-9.67, -3.53, 8.27], [-7.27, -10.43, 8.55], [-4.1, -5.03, 8.84], [-4.63, -2.45, 9.5], [-9.7, -0.9, 9.96], [-1.68, -0.51, 10.01], [-4.1, -0.71, 11.49], [-2.43, -0.34, 11.56], [-2.17, -4.04, 12.09], [-1.68, -1.44, 12.65], [-9.7, -1.21, 12.96], [-2.43, -2.89, 13.2], [-4.1, -2.66, 13.52], [-4.59, -0.06, 14.08], [-9.7, -3.76, 14.61], [-1.68, -3.38, 14.68], [-4.1, -3.61, 16.16], [-2.43, -3.23, 16.22], [-2.17, -1.71, 16.76], [-11.37, -4.33, 17.32], [-9.7, -4.1, 17.63], [-2.43, -0.56, 17.87], [-4.1, -0.33, 18.19], [-4.59, -2.95, 18.75], [-9.7, -1.43, 19.24], [-1.67, -1.04, 19.33], [-4.1, -1.21, 20.82], [-2.42, -0.82, 20.85], [-2.17, -4.62, 21.53], [-1.64, -1.94, 21.9], [-9.65, -1.83, 22.16], [-2.29, -3.37, 22.59], [-4.0, -3.13, 22.8], [-4.52, -0.56, 23.5], [-9.62, -4.21, 23.88], [-11.18, -3.63, 24.05], [-8.97, -8.18, 6.87], [-7.47, -7.81, 7.29], [-6.88, -6.33, 7.4], [-6.52, -8.97, 8.03], [-4.82, -8.75, 8.27], [-7.27, -5.21, 8.55], [-8.95, -10.25, 8.84], [-9.48, -7.67, 9.5], [-4.85, -6.12, 9.96], [-6.53, -5.72, 10.01], [-8.95, -5.93, 11.49], [-7.28, -5.56, 11.56], [-7.02, -9.26, 12.09], [-6.52, -6.66, 12.65], [-4.85, -6.43, 12.96], [-7.27, -8.11, 13.2], [-8.95, -7.88, 13.52], [-9.44, -5.28, 14.08], [-4.85, -8.98, 14.61], [-6.52, -8.59, 14.68], [-8.95, -8.83, 16.16], [-7.27, -8.44, 16.22], [-7.02, -6.93, 16.76], [-6.52, -9.55, 17.32], [-4.85, -9.32, 17.63], [-7.27, -5.78, 17.87], [-8.95, -5.55, 18.19], [-9.44, -8.16, 18.75], [-4.85, -6.66, 19.28], [-6.54, -6.32, 19.35], [-8.97, -6.46, 20.89], [-7.27, -6.13, 20.9], [-7.12, -9.71, 21.32], [-6.56, -7.2, 22.07], [-4.87, -7.1, 22.32], [-7.32, -8.7, 22.6], [-8.98, -8.39, 22.94], [-9.47, -5.85, 23.61], [-5.01, -9.79, 23.9], [-6.65, -9.44, 23.95], [-4.12, -8.18, 6.87], [-12.32, -7.81, 7.29], [-11.73, -6.33, 7.4], [-11.37, -8.97, 8.03], [-9.67, -8.75, 8.27], [-2.42, -5.21, 8.55], [-13.8, -10.25, 8.84], [-4.63, -7.67, 9.5], [-9.7, -6.12, 9.96], [-11.38, -5.72, 10.01], [-4.1, -5.93, 11.49], [-12.13, -5.56, 11.56], [-11.87, -9.26, 12.09], [-11.37, -6.66, 12.65], [-9.7, -6.43, 12.96], [-12.12, -8.11, 13.2], [-4.1, -7.88, 13.52], [-4.59, -5.28, 14.08], [-9.7, -8.98, 14.61], [-11.37, -8.59, 14.68], [-13.8, -8.83, 16.16], [-12.12, -8.44, 16.22], [-11.87, -6.93, 16.76], [-11.37, -9.55, 17.32], [-9.7, -9.32, 17.63], [-12.12, -5.78, 17.87], [-4.1, -5.55, 18.19], [-4.59, -8.16, 18.75], [-9.7, -6.65, 19.3], [-11.38, -6.25, 19.38], [-4.12, -6.54, 20.85], [-12.13, -6.12, 20.93], [-12.03, -9.7, 21.22], [-11.42, -7.22, 22.05], [-9.74, -6.96, 22.37], [-12.19, -8.74, 22.54], [-4.19, -8.52, 22.99], [-4.4, -5.86, 23.39], [-9.89, -9.47, 23.92], [-11.51, -9.36, 23.89], [-4.97, -2.57, 44.24], [-8.23, -1.85, 44.33], [-2.62, -3.61, 43.74], [-1.71, -1.1, 43.76], [-2.56, -3.59, 41.16], [-5.77, -2.84, 41.08], [-1.65, -1.08, 41.05], [-5.66, -9.03, 40.82], [-1.76, -1.11, 38.34], [-3.31, -3.85, 38.09], [-8.97, -2.12, 38.08], [-12.94, -10.08, 37.83], [-9.05, -2.16, 35.38], [-2.51, -1.42, 35.13], [-13.02, -10.12, 35.13], [-5.68, -0.69, 34.87], [-13.1, -10.16, 32.42], [-9.8, -2.47, 32.17], [-4.14, -4.21, 32.17], [-3.27, -1.74, 31.92], [-4.24, -4.23, 29.5], [-8.98, -0.01, 29.16], [-3.35, -1.73, 29.19], [-7.34, -9.67, 28.98], [-3.5, -1.63, 26.52], [-6.72, -1.35, 25.37], [-7.16, -9.58, 26.17], [-9.57, -0.07, 26.0], [-3.35, -6.05, 44.24], [-6.61, -5.33, 44.33], [-10.7, -7.09, 43.74], [-9.79, -4.58, 43.76], [-10.64, -7.07, 41.16], [-4.16, -6.32, 41.08], [-9.73, -4.56, 41.05], [-8.89, -2.07, 40.82], [-9.84, -4.59, 38.34], [-11.39, -7.33, 38.09], [-7.35, -5.59, 38.08], [-6.47, -3.12, 37.83], [-7.43, -5.64, 35.38], [-10.6, -4.9, 35.13], [-6.55, -3.16, 35.13], [-4.06, -4.17, 34.87], [-6.63, -3.21, 32.42], [-8.18, -5.95, 32.17], [-12.22, -7.69, 32.17], [-11.35, -5.22, 31.92], [-12.27, -7.76, 29.45], [-7.42, -3.5, 29.08], [-11.46, -5.24, 29.25], [-10.58, -2.73, 28.92], [-11.58, -5.36, 26.68], [-5.01, -4.44, 26.42], [-11.03, -2.89, 26.19], [-8.61, -3.85, 25.76], [-11.44, -9.53, 44.24], [-4.99, -8.81, 44.33], [-4.24, -0.13, 43.74], [-8.18, -8.05, 43.76], [-4.18, -0.11, 41.16], [-12.24, -9.8, 41.08], [-8.12, -8.03, 41.05], [-7.28, -5.55, 40.82], [-8.23, -8.07, 38.34], [-4.93, -0.37, 38.09], [-5.73, -9.07, 38.08], [-4.86, -6.6, 37.83], [-5.81, -9.12, 35.38], [-8.98, -8.38, 35.13], [-4.94, -6.64, 35.13], [-12.14, -7.65, 34.87], [-5.02, -6.69, 32.42], [-6.57, -9.43, 32.17], [-5.76, -0.74, 32.17], [-9.73, -8.7, 31.92], [-5.86, -0.79, 29.44], [-5.72, -7.01, 29.26], [-9.82, -8.78, 29.29], [-8.98, -6.28, 28.95], [-9.7, -8.94, 26.09], [-12.93, -7.82, 25.85], [-9.06, -6.36, 26.33], [-6.61, -7.05, 26.26]], "relaxed_positions_A": [[-8.97, -2.96, 6.87], [-7.47, -2.6, 7.29], [-6.88, -1.11, 7.4], [-6.52, -3.76, 8.03], [-4.82, -3.53, 8.27], [-12.12, -10.43, 8.55], [-8.95, -5.03, 8.84], [-9.48, -2.45, 9.5], [-4.85, -0.9, 9.96], [-6.53, -0.51, 10.01], [-8.95, -0.71, 11.49], [-7.28, -0.34, 11.56], [-7.02, -4.04, 12.09], [-6.52, -1.44, 12.65], [-4.85, -1.21, 12.96], [-7.27, -2.89, 13.2], [-8.95, -2.66, 13.52], [-9.44, -0.06, 14.08], [-4.85, -3.76, 14.61], [-6.52, -3.38, 14.68], [-8.95, -3.61, 16.16], [-7.27, -3.23, 16.22], [-7.02, -1.71, 16.76], [-6.52, -4.33, 17.32], [-4.85, -4.1, 17.63], [-7.27, -0.56, 17.87], [-8.95, -0.33, 18.19], [-9.44, -2.95, 18.75], [-4.85, -1.43, 19.28], [-6.51, -1.05, 19.32], [-8.92, -1.3, 20.74], [-7.28, -0.83, 20.84], [-6.93, -4.55, 21.25], [-6.5, -1.89, 21.98], [-4.82, -1.65, 22.31], [-7.21, -3.43, 22.42], [-8.9, -3.3, 22.65], [-9.27, -0.72, 23.28], [-4.99, -4.37, 23.3], [-6.45, -3.98, 23.81], [-4.12, -2.96, 6.87], [-2.62, -2.6, 7.29], [-2.03, -1.11, 7.4], [-11.37, -3.76, 8.03], [-9.67, -3.53, 8.27], [-7.27, -10.43, 8.55], [-4.1, -5.03, 8.84], [-4.63, -2.45, 9.5], [-9.7, -0.9, 9.96], [-1.68, -0.51, 10.01], [-4.1, -0.71, 11.49], [-2.43, -0.34, 11.56], [-2.17, -4.04, 12.09], [-1.68, -1.44, 12.65], [-9.7, -1.21, 12.96], [-2.43, -2.89, 13.2], [-4.1, -2.66, 13.52], [-4.59, -0.06, 14.08], [-9.7, -3.76, 14.61], [-1.68, -3.38, 14.68], [-4.1, -3.61, 16.16], [-2.43, -3.23, 16.22], [-2.17, -1.71, 16.76], [-11.37, -4.33, 17.32], [-9.7, -4.1, 17.63], [-2.43, -0.56, 17.87], [-4.1, -0.33, 18.19], [-4.59, -2.95, 18.75], [-9.7, -1.43, 19.25], [-1.67, -1.04, 19.33], [-4.1, -1.22, 20.82], [-2.42, -0.82, 20.86], [-2.17, -4.61, 21.54], [-1.64, -1.94, 21.91], [-9.65, -1.83, 22.17], [-2.3, -3.37, 22.61], [-4.0, -3.13, 22.81], [-4.51, -0.56, 23.51], [-9.62, -4.21, 23.89], [-11.19, -3.62, 24.07], [-8.97, -8.18, 6.87], [-7.47, -7.81, 7.29], [-6.88, -6.33, 7.4], [-6.52, -8.97, 8.03], [-4.82, -8.75, 8.27], [-7.27, -5.21, 8.55], [-8.95, -10.25, 8.84], [-9.48, -7.67, 9.5], [-4.85, -6.12, 9.96], [-6.53, -5.72, 10.01], [-8.95, -5.93, 11.49], [-7.28, -5.56, 11.56], [-7.02, -9.26, 12.09], [-6.52, -6.66, 12.65], [-4.85, -6.43, 12.96], [-7.27, -8.11, 13.2], [-8.95, -7.88, 13.52], [-9.44, -5.28, 14.08], [-4.85, -8.98, 14.61], [-6.52, -8.59, 14.68], [-8.95, -8.83, 16.16], [-7.27, -8.44, 16.22], [-7.02, -6.93, 16.76], [-6.52, -9.55, 17.32], [-4.85, -9.32, 17.63], [-7.27, -5.78, 17.87], [-8.95, -5.55, 18.19], [-9.44, -8.16, 18.75], [-4.86, -6.66, 19.29], [-6.54, -6.32, 19.35], [-8.97, -6.46, 20.89], [-7.27, -6.12, 20.9], [-7.1, -9.71, 21.32], [-6.56, -7.19, 22.08], [-4.87, -7.09, 22.33], [-7.31, -8.7, 22.6], [-8.98, -8.39, 22.93], [-9.48, -5.85, 23.61], [-5.01, -9.79, 23.91], [-6.64, -9.43, 23.97], [-4.12, -8.18, 6.87], [-12.32, -7.81, 7.29], [-11.73, -6.33, 7.4], [-11.37, -8.97, 8.03], [-9.67, -8.75, 8.27], [-2.42, -5.21, 8.55], [-13.8, -10.25, 8.84], [-4.63, -7.67, 9.5], [-9.7, -6.12, 9.96], [-11.38, -5.72, 10.01], [-4.1, -5.93, 11.49], [-12.13, -5.56, 11.56], [-11.87, -9.26, 12.09], [-11.37, -6.66, 12.65], [-9.7, -6.43, 12.96], [-12.12, -8.11, 13.2], [-4.1, -7.88, 13.52], [-4.59, -5.28, 14.08], [-9.7, -8.98, 14.61], [-11.37, -8.59, 14.68], [-13.8, -8.83, 16.16], [-12.12, -8.44, 16.22], [-11.87, -6.93, 16.76], [-11.37, -9.55, 17.32], [-9.7, -9.32, 17.63], [-12.12, -5.78, 17.87], [-4.1, -5.55, 18.19], [-4.59, -8.16, 18.75], [-9.7, -6.65, 19.31], [-11.38, -6.24, 19.38], [-4.12, -6.54, 20.86], [-12.13, -6.11, 20.94], [-12.04, -9.69, 21.21], [-11.42, -7.21, 22.05], [-9.74, -6.96, 22.37], [-12.19, -8.74, 22.53], [-4.19, -8.51, 22.99], [-4.4, -5.85, 23.39], [-9.89, -9.47, 23.91], [-11.51, -9.38, 23.88], [-4.98, -2.57, 44.26], [-8.24, -1.85, 44.35], [-2.63, -3.61, 43.76], [-1.72, -1.1, 43.78], [-2.57, -3.59, 41.18], [-5.78, -2.84, 41.1], [-1.66, -1.08, 41.07], [-5.67, -9.03, 40.84], [-1.77, -1.11, 38.36], [-3.32, -3.85, 38.11], [-8.98, -2.12, 38.1], [-12.95, -10.08, 37.85], [-9.06, -2.16, 35.4], [-2.52, -1.43, 35.15], [-13.03, -10.12, 35.15], [-5.69, -0.69, 34.89], [-13.11, -10.17, 32.44], [-9.81, -2.47, 32.19], [-4.15, -4.22, 32.19], [-3.28, -1.74, 31.94], [-4.23, -4.23, 29.52], [-8.98, -0.01, 29.17], [-3.35, -1.73, 29.21], [-7.36, -9.67, 28.98], [-3.5, -1.62, 26.54], [-6.71, -1.34, 25.4], [-7.16, -9.58, 26.17], [-9.58, -0.08, 26.01], [-3.36, -6.05, 44.26], [-6.62, -5.33, 44.35], [-10.71, -7.09, 43.76], [-9.8, -4.58, 43.78], [-10.65, -7.07, 41.18], [-4.17, -6.32, 41.1], [-9.74, -4.56, 41.07], [-8.9, -2.07, 40.84], [-9.85, -4.59, 38.36], [-11.4, -7.33, 38.11], [-7.36, -5.6, 38.1], [-6.48, -3.12, 37.85], [-7.44, -5.64, 35.4], [-10.61, -4.9, 35.15], [-6.56, -3.17, 35.15], [-4.07, -4.17, 34.89], [-6.64, -3.21, 32.44], [-8.19, -5.95, 32.19], [-12.23, -7.69, 32.19], [-11.36, -5.22, 31.94], [-12.26, -7.76, 29.48], [-7.42, -3.5, 29.11], [-11.46, -5.24, 29.27], [-10.59, -2.74, 28.92], [-11.57, -5.35, 26.7], [-5.02, -4.43, 26.44], [-11.03, -2.89, 26.2], [-8.61, -3.85, 25.78], [-11.45, -9.53, 44.26], [-5.0, -8.81, 44.35], [-4.25, -0.13, 43.76], [-8.19, -8.06, 43.78], [-4.19, -0.11, 41.18], [-12.25, -9.8, 41.1], [-8.13, -8.04, 41.07], [-7.29, -5.55, 40.84], [-8.24, -8.07, 38.36], [-4.94, -0.38, 38.11], [-5.74, -9.07, 38.1], [-4.87, -6.6, 37.85], [-5.82, -9.12, 35.4], [-8.99, -8.38, 35.15], [-4.95, -6.64, 35.15], [-12.15, -7.65, 34.89], [-5.03, -6.69, 32.44], [-6.58, -9.43, 32.19], [-5.77, -0.74, 32.19], [-9.74, -8.7, 31.94], [-5.85, -0.78, 29.46], [-5.73, -7.01, 29.27], [-9.82, -8.78, 29.34], [-8.99, -6.29, 28.96], [-9.7, -8.92, 26.09], [-12.91, -7.82, 25.85], [-9.05, -6.36, 26.35], [-6.62, -7.05, 26.25]], "largest_force_eV_per_A": 0.037}, "run_times": ["structure search with the learned potential PET-MAD and D3 (244 atoms): 611 s on 16 vCPUs (AMD EPYC).", "r²SCAN+rVV10 potentials and edges of a bulk crystal in our DFT code (10 atoms): 12 s on 16 vCPUs (AMD EPYC).", "HSE06 band edges of a bulk crystal in our DFT code (10 atoms): 7 s on 16 vCPUs (AMD EPYC).", "r²SCAN+rVV10 potentials and edges of a bulk crystal in our DFT code (4 atoms): 9 s on 16 vCPUs (AMD EPYC).", "HSE06 band edges of a bulk crystal in our DFT code (4 atoms): 22 s on 16 vCPUs (AMD EPYC).", "r²SCAN+rVV10 relaxation of a slab in our DFT code, 2 runs (84 to 244 atoms): 204 to 993 s each on 16 vCPUs (AMD EPYC, Intel Xeon).", "r²SCAN+rVV10 single point of a slab in our DFT code, 2 runs (84 to 244 atoms): 198 to 2,096 s each on 16 vCPUs (Intel Xeon).", "r²SCAN+rVV10 relaxation of a slab in our DFT code (160 atoms): 55 s on 16 vCPUs (AMD EPYC).", "r²SCAN+rVV10 single point of a slab in our DFT code (160 atoms): 69 s on 16 vCPUs (AMD EPYC)."]}